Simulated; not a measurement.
{"material": "amorphous Si₈₄Al₁₁Ti₅ oxide", "family": "silicate, aluminate and oxynitride glasses", "design": {"Al": 11, "Mg": 0, "Sr": 0, "La": 0, "Y": 0, "Sc": 0, "Ta": 0, "Ti": 5, "nitrogen": 0}, "nominal_atomic_percent": {"Si": 28.52, "Al": 3.73, "Ti": 1.7, "O": 66.04}, "method": "One small cell of this glass, which a learned potential quenched from the melt. r²SCAN in the DFT code relaxed the atoms without spin, in a cell whose volume the potential had set, and HSE06 was run on the result. A gap lies between a cell's highest filled and lowest empty levels at Γ, so tail and defect states count. The formation energy is from the elements' crystals and O₂ and N₂ molecules, with no correction. The quench is many orders of magnitude faster than any real melt's, and the glass has no hydrogen or pores, so a deposited film may be denser or lighter. This composition may crystallise or unmix when it is really melted.", "check_against_measurements": "None of these values has been checked against measurements.", "atoms_in_the_cell": {"Al": 4, "O": 54, "Si": 23, "Ti": 1}, "shows_crystalline_order": false, "formation_energy_ev_per_atom": -2.927, "r2scan_gap_ev": 2.717, "hse06_gap_ev": 4.149, "relaxation": {"converged": true, "steps": 6, "energy_change_ev": -0.121, "largest_force_left_ev_per_angstrom": 0.063}, "structure_from_the_learned_potential": {"cubic_cell_side_angstrom": 10.699, "positions_angstrom": {"Al": [[7.821, 3.642, 10.418], [5.58, 1.051, 4.575], [5.509, 10.072, 7.258], [1.267, 3.69, 4.349]], "O": [[6.859, 6.622, 7.891], [10.378, 7.116, 5.746], [5.952, 3.269, 10.666], [0.961, 5.578, 7.413], [9.302, 1.162, 2.277], [2.368, 1.697, 9.4], [0.024, 4.432, 5.262], [6.843, 7.866, 10.203], [4.479, 0.506, 8.11], [2.201, 9.896, 5.822], [2.871, 9.878, 9.798], [3.911, 0.549, 4.315], [6.819, 9.372, 8.093], [9.127, 0.882, 4.963], [8.87, 3.527, 1.131], [0.719, 8.449, 10.083], [0.505, 2.216, 0.604], [4.519, 0.902, 10.694], [5.986, 5.268, 1.603], [2.29, 8.19, 7.858], [4.844, 2.686, 1.954], [6.978, 1.106, 0.976], [0.482, 3.509, 9.023], [1.19, 10.656, 3.577], [7.803, 6.795, 5.481], [0.156, 2.906, 3.052], [2.47, 4.889, 4.015], [6.813, 0.615, 3.432], [6.521, 0.195, 5.937], [8.101, 9.569, 1.885], [9.334, 7.995, 3.569], [6.529, 4.917, 4.009], [7.1, 7.255, 2.617], [4.577, 6.571, 3.484], [9.403, 7.48, 0.968], [8.223, 2.298, 9.435], [3.029, 7.342, 10.346], [5.071, 5.918, 9.597], [8.625, 0.657, 7.44], [8.353, 10.333, 9.88], [7.617, 5.265, 9.966], [9.096, 7.987, 9.056], [2.545, 5.062, 9.219], [4.459, 5.103, 5.648], [5.51, 2.685, 5.041], [4.517, 8.882, 6.526], [10.512, 0.965, 9.141], [1.568, 1.904, 4.95], [0.047, 5.96, 9.904], [2.821, 7.236, 5.388], [9.125, 5.315, 7.189], [8.678, 9.234, 5.8], [6.827, 4.436, 6.498], [3.637, 4.827, 0.74]], "Si": [[8.883, 0.919, 8.996], [0.965, 5.038, 8.915], [3.522, 5.97, 4.629], [6.614, 6.398, 9.475], [9.042, 7.808, 5.146], [10.137, 7.452, 10.197], [0.824, 2.082, 9.694], [2.967, 8.532, 6.393], [7.771, 0.394, 2.198], [2.215, 8.46, 9.464], [5.57, 1.801, 0.744], [5.785, 4.216, 5.292], [3.558, 0.579, 9.413], [10.022, 2.572, 1.628], [2.375, 0.378, 4.698], [8.475, 8.027, 2.198], [7.645, 5.792, 6.779], [3.575, 5.849, 10.14], [6.064, 6.086, 3.001], [5.007, 4.114, 1.14], [8.191, 0.042, 6.042], [10.484, 5.589, 6.331], [7.751, 8.921, 9.298]], "Ti": [[10.595, 1.162, 3.965]]}}, "structure_relaxed_by_dft": {"cubic_cell_side_angstrom": 10.699, "positions_angstrom": {"Al": [[7.868, 3.667, 10.387], [5.563, 1.078, 4.596], [5.514, 10.038, 7.241], [1.241, 3.689, 4.356]], "O": [[6.855, 6.641, 7.902], [10.373, 7.076, 5.728], [6.002, 3.285, 10.648], [0.961, 5.549, 7.399], [9.299, 1.194, 2.278], [2.387, 1.7, 9.394], [10.683, 4.401, 5.268], [6.835, 7.908, 10.179], [4.46, 0.471, 8.071], [2.187, 9.903, 5.877], [2.877, 9.88, 9.813], [3.883, 0.559, 4.368], [6.873, 9.369, 8.032], [9.144, 0.827, 4.948], [8.906, 3.564, 1.115], [0.708, 8.468, 10.089], [0.514, 2.192, 0.605], [4.557, 0.916, 10.638], [6.006, 5.258, 1.622], [2.301, 8.183, 7.887], [4.853, 2.688, 1.903], [6.989, 1.105, 0.955], [0.486, 3.515, 9.058], [1.142, 10.603, 3.658], [7.802, 6.771, 5.489], [0.172, 2.903, 3.037], [2.451, 4.882, 4.037], [6.789, 0.692, 3.422], [6.519, 0.189, 5.922], [8.095, 9.59, 1.942], [9.325, 7.959, 3.558], [6.498, 4.936, 4.037], [7.074, 7.266, 2.603], [4.541, 6.558, 3.474], [9.374, 7.51, 0.948], [8.288, 2.303, 9.428], [3.024, 7.344, 10.371], [5.09, 5.923, 9.633], [8.653, 0.663, 7.412], [8.384, 10.325, 9.839], [7.659, 5.311, 9.975], [9.101, 7.965, 9.035], [2.558, 5.069, 9.213], [4.442, 5.131, 5.663], [5.463, 2.71, 5.065], [4.514, 8.849, 6.519], [10.553, 0.953, 9.116], [1.514, 1.887, 4.937], [0.056, 5.974, 9.893], [2.786, 7.241, 5.396], [9.115, 5.316, 7.211], [8.676, 9.193, 5.803], [6.806, 4.435, 6.531], [3.646, 4.818, 0.739]], "Si": [[8.927, 0.913, 8.98], [0.976, 5.045, 8.916], [3.497, 5.976, 4.641], [6.624, 6.422, 9.487], [9.039, 7.768, 5.138], [10.137, 7.459, 10.185], [0.845, 2.077, 9.698], [2.959, 8.522, 6.414], [7.758, 0.427, 2.208], [2.214, 8.462, 9.492], [5.59, 1.816, 0.701], [5.76, 4.236, 5.321], [3.564, 0.569, 9.388], [10.039, 2.6, 1.627], [2.349, 0.369, 4.751], [8.457, 8.029, 2.195], [7.633, 5.791, 6.793], [3.577, 5.852, 10.154], [6.04, 6.094, 3.015], [5.037, 4.124, 1.116], [8.19, 0.006, 6.043], [10.462, 5.565, 6.337], [7.773, 8.917, 9.257]], "Ti": [[10.575, 1.132, 3.929]]}}, "run_times": ["a learned potential's quench at 7 K/ps in LAMMPS, 4 melts to a run, 4 runs (398 to 400 atoms): 2,956 to 3,188 s each on 4 vCPUs (AMD EPYC).", "a learned potential's quench of 6 small cells in LAMMPS (82 atoms): 174 s on 4 vCPUs (AMD EPYC).", "r²SCAN relaxation, 6 runs (80 to 82 atoms): 18 to 42 s each on 16 vCPUs (AMD EPYC, Intel Xeon).", "r²SCAN single point, 6 runs (80 to 82 atoms): 6 to 23 s each on 16 vCPUs (AMD EPYC, Intel Xeon).", "HSE06 single point, 6 runs (80 to 82 atoms): 18 to 24 s each on 16 vCPUs (AMD EPYC, Intel Xeon)."]}